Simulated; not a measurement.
{"title": "Diffusion of Cd through WC, as an interstitial", "series": ["Cd in conducting carbides, between the sites", "Guests in WC, between the sites"], "method": "Plane-wave PAW DFT in our DFT code, in a neutral periodic cell of the ideal crystal, of fixed size, at 0 K, with no zero-point energy or spin–orbit coupling. The learned potential PET-OMat-S 1.0 proposed starting structures, and gives none of the values. r²SCAN relaxed them with quicker settings: a 2×2×2 k-mesh, a smearing of 0.2 eV, coarser grids, larger cores for a host's late metals, and plane waves that fade out around 390 eV. r²SCAN's energies are single points at those structures, on a 6×6×6 mesh (interpolated from a coarser one) with that cutoff at 390 eV and a search for lower electronic and magnetic states, and are extrapolated from a smearing of 0.1 eV to none. PBEsol, RPBE and optB86b-vdW gave single points on the coarse mesh, with spin only where r²SCAN has moments and with those structures stretched to each one's own lattice, and take r²SCAN's correction for the mesh.", "search": "The potential found 18 forms and tried 119 paths between them. r²SCAN then made 32 relaxations, screened the saddles that could matter by single points, and made 26 climbing-image elastic bands, from bent starts. No saddle's vibrations were calculated. The search lets the guest push out a host atom that stays near, but adds no other defect to the ideal crystal. This is diffusion through the perfect lattice, while in a real film grain boundaries are often much faster.", "definitions": "The migration barrier is the highest saddle of the lowest path found on which the guest can travel without end, over the defect's lowest form. The highest saddle over the guest's own element is the solution energy plus the barrier. The guest comes from hexagonal close-packed Cd. The host's formation energy takes its carbon from diamond. A relaxation volume is by how much the defect would swell the crystal at a fixed shape (which the bulk modulus also assumes), and directions are on the conventional cell's three axes.", "known_errors": "Interstitials' barriers in compounds haven't been checked against measurements. In tests, a final mesh 1.6 times as dense moved 9 barriers by 0.01 eV on average (0.4% of their size, and 0.03 eV at most), and 21 vacancies' formation energies by 0.03 eV on average (1.4% of their size, and 0.13 eV at most). Cells of twice the size moved 14 barriers by 0.09 eV on average (3.0% of their size, and 0.39 eV at most), and 12 vacancies' formation energies by 0.07 eV on average (2.3% of their size, and 0.29 eV at most). VASP in our DFT code's place moved 7 barriers by 0.01 eV on average (0.3% of their size, and 0.02 eV at most), and 4 vacancies' formation energies by 0.01 eV on average (0.3% of their size, and 0.02 eV at most). The search can miss a lower path or form. Of 53 routes that a test searched again, twice as hard and with other potentials, 4 ended with a saddle or a resting form over 0.1 eV lower, and 2 with one that much higher, by up to 23% of the barrier. ", "host": {"name": "WC", "structure": "WC type", "space_group": "P-6m2 (187)", "r²SCAN lattice constants, Å": [2.913, 2.913, 2.836], "r²SCAN bulk modulus, GPa": 404, "supercell": "128 sites, at least 11.34 Å from their images", "formation energy, eV per atom": {"r²SCAN": -0.23, "PBEsol": -0.25, "RPBE": -0.2, "optB86b-vdW": -0.25}, "r²SCAN mean Bader charges, e": {"W": 1.49, "C": -1.49}, "r²SCAN chemical potentials, in eV from the pure elements'": {"W-rich": {"W": 0.0, "C": -0.46}, "C-rich": {"W": -0.46, "C": 0.0}}}, "values": {"migration barrier, eV": {"r²SCAN": 1.53, "PBEsol": 1.6, "RPBE": 1.43, "optB86b-vdW": 1.52}, "solution energy, eV": {"r²SCAN": 14.76, "PBEsol": 14.11, "RPBE": 14.34, "optB86b-vdW": 14.2}, "highest saddle over the guest's own element, eV": {"r²SCAN": 16.29, "PBEsol": 15.72, "RPBE": 15.77, "optB86b-vdW": 15.72}, "directions": "That barrier is for travel within the (0 0 1) plane or any equivalent.", "migration barrier in all three dimensions (an upper bound), eV": {"r²SCAN": 4.04, "PBEsol": 4.54, "RPBE": 4.04, "optB86b-vdW": 4.23}, "with the guest never resting on a host atom's site": {"lowest such form over the lowest of all, eV": {"r²SCAN": 0.42, "PBEsol": 0.79, "RPBE": 0.56, "optB86b-vdW": 0.63}, "migration barrier from that form, eV": {"r²SCAN": 3.82, "PBEsol": 4.07, "RPBE": 3.76, "optB86b-vdW": 3.89}}, "agreement": "r²SCAN, PBEsol, RPBE and optB86b-vdW put the migration barrier from 1.43 to 1.60 eV, a spread of 11% of r²SCAN's value."}, "rates": {"about": "Each is log₁₀ of a rate in s⁻¹, as ν exp(−E/kT) with that functional's energy. ν is 4.8 THz, the frequency in a sine-shaped well of the limiting hop's r²SCAN height, length and mass. That leaves out the entropy and the number of equivalent hops, which can add two or more decades, and an error of 0.1 eV is 0.75 decades at 400 °C.", "one interstitial's passages over the highest saddle": {"100 °C": {"r²SCAN": -8.0, "PBEsol": -9.0, "RPBE": -6.7, "optB86b-vdW": -7.9}, "400 °C": {"r²SCAN": 1.2, "PBEsol": 0.7, "RPBE": 2.0, "optB86b-vdW": 1.3}, "800 °C": {"r²SCAN": 5.5, "PBEsol": 5.2, "RPBE": 6.0, "optB86b-vdW": 5.5}}}, "the lowest form, in r²SCAN": {"form": "The guest is on a site of C, 0.17 Å from its centre. An atom of C (2.0 Å from the guest) lies off the sites, 1.58 Å from an atom of C.", "guest's nearest atoms' distances, Å": {"C": [2.04], "W": [2.34, 2.34, 2.46, 2.46, 2.46, 2.46]}, "guest's Bader charge, e": -0.18, "guest's Bader volume, Å³": 12.3, "guest's moment, μB": 0.0, "relaxation volume, Å³": 21.0, "atoms around the guest (x y z from it, Å)": "C 1.76 -1.02 0.00; W -1.51 0.87 -1.57; W -1.51 0.87 1.57; W 1.72 0.84 1.55; W 1.72 0.84 -1.55; W 0.13 -1.90 1.55; W 0.13 -1.90 -1.55; C -1.37 2.47 0.00; C -2.82 -0.05 0.00; C 0.14 -0.08 2.86; C 0.14 -0.08 -2.86; C 1.61 2.43 0.00; C -1.30 -2.61 0.00; C 1.64 -2.59 0.00; C 3.07 -0.13 0.00"}, "the highest saddle, in r²SCAN": {"on a hop in which": "an atom of C moves 1.72 Å and the guest moves 1.59 Å", "guest's nearest atoms' distances, Å": {"C": [2.07, 2.15, 2.25], "W": [2.33, 2.33, 2.41, 2.41]}, "guest's Bader charge, e": 0.01, "guest's Bader volume, Å³": 11.9, "guest's moment, μB": 0.0, "relaxation volume, Å³": 22.6, "atoms around the guest (x y z from it, Å)": "C -0.70 1.95 0.00; C 0.56 -2.07 0.00; C 2.14 0.69 0.00; W -1.01 -1.34 -1.61; W -1.01 -1.34 1.61; W 0.71 1.67 -1.59; W 0.71 1.67 1.59; W 2.05 -1.08 -1.44; W 2.05 -1.08 1.44; C -0.89 0.62 -2.85; C -0.89 0.62 2.85; C -2.38 -1.98 0.00; W -2.32 1.49 1.42; W -2.32 1.49 -1.42; C 0.56 3.23 0.00"}, "path": {"about": "Energies here are r²SCAN's with the quicker settings, over form A, which is the lowest with the final ones. These hops can be repeated without end, and each round advances the guest by 2.91 Å along [1 1 0] on average.", "forms": {"A": {"energy, eV": 0.0, "form": "The guest is on a site of C, 0.17 Å from its centre. An atom of C (2.0 Å from the guest) lies off the sites, 1.58 Å from an atom of C."}, "B": {"energy, eV": 0.43, "form": "The guest lies off the sites, 1.68 Å from the nearest."}}, "hops": [{"from": "A", "to": "B", "in which": "an atom of C moves 1.72 Å and the guest moves 1.59 Å", "top, eV": 1.5}, {"from": "B", "to": "A", "in which": "an atom of C moves 1.72 Å and the guest moves 1.59 Å", "top, eV": 1.5}]}, "run_times": ["r²SCAN relaxation of the perfect supercell, in our DFT code (128 atoms): 47 s on 16 vCPUs (AMD EPYC).", "r²SCAN single points at the full cutoff, on the fine mesh with a search for lower electronic states, and on the coarse mesh, in our DFT code (128 atoms): 577 s on 16 vCPUs (AMD EPYC).", "single points in PBEsol, RPBE, optB86b-vdW, in our DFT code (128 atoms): 96 s on 8 vCPUs (AMD EPYC).", "relaxations of a reference crystal or molecule in each functional, in our DFT code, 8 runs (1 to 8 atoms): 4 to 20 s each on 8 vCPUs (AMD EPYC, AMD EPYC 9755, Intel Xeon 6975P-C).", "a search for forms and paths with the learned potential PET-OMat-S 1.0, which only proposes structures (129 atoms): 3,394 s on 8 vCPUs (Intel Xeon).", "a stretch of the search for the lowest path, which is many r²SCAN relaxations and elastic bands, in our DFT code (129 atoms): 875 s on one H100.", "r²SCAN single points at the full cutoff, on the fine mesh with a search for lower electronic states, and on the coarse mesh, in our DFT code, 5 runs (129 atoms): 26 to 28 s each on one H100.", "single points in PBEsol, RPBE, optB86b-vdW, in our DFT code (129 atoms): 23 s on one H100."]}